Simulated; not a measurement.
{"series": "Adsorption of Br2 on α-Al₂O₃(0001)", "what_changes": "how the surface is ended", "about": "These values are gathered from the members' own records, and the series may have further members that aren't given here. A pair of members is compared in the methods that have both. The methods disagree on it if two put it in opposite orders, each by more than any stated margin, and it's otherwise too close to tell if one is within that margin. Signs are counted likewise. A percentage is null where the mean size is within the margin. Agreement between methods doesn't show that they're right.", "quantities": [{"quantity": "adsorption energy, in eV", "methods_and_checks": ["Plane-wave PAW DFT, with one adsorbate in a periodic slab's cell. A learned potential proposed the poses, r²SCAN+rVV10 relaxed the best, and the other functionals took its lowest structure, which they relaxed again on metals and left as it was elsewhere, so another form may be lower in them. Each value is for the lowest structure found in which the adsorbate stays whole, counted from the clean slab and the free adsorbate, and is negative for binding. A member that reacted in every start, or in effect in its lowest structure, is missing. Reactions weren't searched for and no barrier was calculated, so a member with no remark on a lower product may be only metastable too. Members can also differ in their cell, as each one's coverage shows, and unlike surfaces in their slab's thickness and in how fully they're ended."], "members": [{"member": "bare α-Al₂O₃(0001)", "note": "0.7 per nm²; Br bonded to the surface's Al at 2.51 Å; its class is unchecked against measurements", "r²SCAN+rVV10": -0.77, "rev-vdW-DF2": -0.73, "RPBE-D3": -0.72, "HSE06-D3": -0.73, "ωB97M-V": -0.48}, {"member": "fluorinated α-Al₂O₃(0001), with 15.3 bridging F per nm²", "note": "0.7 per nm²; no bond to the surface; its class is unchecked against measurements", "r²SCAN+rVV10": -0.21, "rev-vdW-DF2": -0.18, "RPBE-D3": -0.22, "HSE06-D3": -0.3, "ωB97M-V": -0.23}, {"member": "hydroxylated α-Al₂O₃(0001), with 15.3 bridging OH per nm²", "note": "0.7 per nm²; Br partly bonded to the surface's O at 2.35 Å, hydrogen-bonded; its class is unchecked against measurements", "r²SCAN+rVV10": -0.78, "rev-vdW-DF2": -0.75, "RPBE-D3": -0.76, "HSE06-D3": -0.74, "ωB97M-V": -0.53}], "agreement": {"margin": 0.05, "all methods": {"on_each_member's_sign": {"agree": 3, "disagree": 0}, "on_each_pair's_order": {"agree": 2, "disagree": 0, "too_close_to_tell": 1}}, "rev-vdW-DF2 against r²SCAN+rVV10": {"on_each_member's_sign": {"agree": 3, "disagree": 0}, "on_each_pair's_order": {"agree": 2, "disagree": 0, "too_close_to_tell": 1}, "mean_difference": 0.0333, "mean_absolute_difference_as_percent_of_the_mean_size": 5.7, "mean_absolute_difference_in_changes_between_members_as_percent_of_their_mean_size": 1.8}, "RPBE-D3 against r²SCAN+rVV10": {"on_each_member's_sign": {"agree": 3, "disagree": 0}, "on_each_pair's_order": {"agree": 2, "disagree": 0, "too_close_to_tell": 1}, "mean_difference": 0.02, "mean_absolute_difference_as_percent_of_the_mean_size": 4.5, "mean_absolute_difference_in_changes_between_members_as_percent_of_their_mean_size": 10.5}, "HSE06-D3 against r²SCAN+rVV10": {"on_each_member's_sign": {"agree": 3, "disagree": 0}, "on_each_pair's_order": {"agree": 2, "disagree": 0, "too_close_to_tell": 1}, "mean_difference": -0.00333, "mean_absolute_difference_as_percent_of_the_mean_size": 9.7, "mean_absolute_difference_in_changes_between_members_as_percent_of_their_mean_size": 22.8}, "ωB97M-V against r²SCAN+rVV10": {"on_each_member's_sign": {"agree": 3, "disagree": 0}, "on_each_pair's_order": {"agree": 2, "disagree": 0, "too_close_to_tell": 1}, "mean_difference": 0.173, "mean_absolute_difference_as_percent_of_the_mean_size": 31.8, "mean_absolute_difference_in_changes_between_members_as_percent_of_their_mean_size": 54.4}}}]}